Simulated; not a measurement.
{"title": "N dissolved in IrO₂, between its sites and at its vacancies", "series": ["Light impurities in IrO₂, at Ir vacancies", "Light impurities in IrO₂, at O vacancies", "Light impurities in IrO₂, between the sites", "N in conducting borides, oxides and phosphides, at vacancies", "N in conducting borides, oxides and phosphides, between the sites"], "method": "Plane-wave PAW DFT in VASP 6.6.1, in a neutral periodic cell of the ideal crystal, of fixed size, with no spin–orbit coupling. The supercells have no spin, though PBEsol tested the guest's main structures for a moment. The learned potentials PET-MAD-S 1.6 and PET-OMat-S 1.0 proposed structures and shaped the optimiser's steps, and give none of the values. r²SCAN relaxed them with quicker settings: a coarse 2×2×2 k-mesh, a smearing of 0.2 eV, a cutoff of 400 eV, and softer PAW datasets, some with fewer semicore shells. Those also gave the guest's force constants, by central differences with the host held still. Its final energies are single points at 500 eV, with the recommended or harder datasets, on a 5×5×5 mesh in the coarse mesh's density (Harris's energy), extrapolated from a smearing of 0.1 eV to none. For those each structure was given any symmetry that it had within 0.1 Å, and stretched to those datasets' lattice, which was relaxed at 800 eV. r²SCAN+rVV10, PBEsol and RPBE gave single points at those structures on the coarse mesh, stretched to each one's own lattice (for r²SCAN+rVV10 only to first order, by the pressure), and take r²SCAN's correction for the mesh and its force constants. Each relaxed its own gases and elements.", "search": "Each potential relaxed the guest from starts all over the crystal and within 2.8 Å of each vacancy, and shook the lowest forms. Forms with a neighbour of another element in the vacancy, and the guest at that neighbour's site, were also sought. r²SCAN screened the unlike low ones by single points, and relaxed the likeliest. A lower form can be missed, and the guest meets no other defect or guest. Twenty random cases were searched again, harder and from another seed but with the same potentials. They gave no lower interstitial, and one trap that was 0.04 eV lower. ", "definitions": "A solution energy is that of putting one guest atom in the crystal, in the lowest form found, and is positive where that costs energy. It's static unless it has the zero-point energies, of the guest and the gas alone. At a vacancy the guest may take the empty site or lie beside it, and the removed atom joins its own pure element (face-centred cubic Ir; O₂ gas), so those energies are lower in a crystal that is poor in that element, and the sites are not for one equilibrium. A binding energy is that gained when an interstitial guest meets a vacancy that is already there. A solubility is the guests per host atom in equilibrium with 1 bar of each named gas, for an ideal gas and guests that don't meet. Above about −2 it only says how far the guest's activity must fall for the solution to be dilute, and any compound that the guest forms with the host would cap it. Values at a temperature count the guest's own harmonic vibrations and its equivalent places, but not the host's vibrations, expansion, melting or changes of phase, which can be worth a decade or two. A relaxation volume is the defect's swelling of the crystal at a fixed shape: the rise in the cell's pressure times its volume, over the bulk modulus for an even scaling of the perfect crystal. A free crystal's can differ much where the crystal is anisotropic or its atoms shift under pressure, and a small one even in sign. The strain energy is roughly what the even swelling would release, and hasn't been taken off.", "known_errors": "We found no sound measurement for this sort of guest and host, so these values are unchecked. In tests, a still finer mesh moved solution and binding energies by up to 0.07 eV (6%) in eight cases, harder datasets at 600 eV by up to 0.04 eV (1%) in six, and a self-consistent density moved five solution energies by up to 0.03 eV (1%). Seventeen metals' vacancies were within 3% of a second program's. The fine mesh's own correction can be 0.6 eV (20 to 60%), so the other methods, which borrow it, aren't wholly independent. The cell's size wasn't tested. Relaxation volumes come from the coarse mesh, and were up to 12% off for five interstitials, and probably about 20% for copper's vacancy, though one doubtful test gave 50%.", "host": {"name": "IrO₂", "structure": "rutile", "space_group": "P4_2/mnm (136)", "r²SCAN lattice constants, Å": [4.505, 4.505, 3.177], "r²SCAN bulk modulus, under a uniform stretch with no relaxation, GPa": 307, "supercell": "144 sites, about 13 Å or more from their images", "formation energy, eV per atom": {"r²SCAN": -0.89, "r²SCAN+rVV10": -0.94, "PBEsol": -0.85, "RPBE": -0.58}, "r²SCAN mean Bader charges, e": {"Ir": 1.75, "O": -0.87}}, "forms": {"as an interstitial": {"solution energy, eV": {"from N₂ gas": {"static": {"r²SCAN": 4.06, "r²SCAN+rVV10": 3.9, "PBEsol": 3.66, "RPBE": 4.18}, "with zero-point energies": {"r²SCAN": 4.12, "r²SCAN+rVV10": 3.96, "PBEsol": 3.72, "RPBE": 4.24}}, "from NH₃, leaving H₂": {"static": {"r²SCAN": 5.05, "r²SCAN+rVV10": 4.9, "PBEsol": 4.88, "RPBE": 5.0}, "with zero-point energies": {"r²SCAN": 4.67, "r²SCAN+rVV10": 4.52, "PBEsol": 4.51, "RPBE": 4.63}}}, "agreement": "r²SCAN, r²SCAN+rVV10, PBEsol and RPBE put the static solution energy from N₂ gas from 3.66 to 4.18 eV, a spread of 13% of r²SCAN's value.", "log₁₀ of the solubility in this form": {"under N₂": {"100 °C": {"r²SCAN": -59.8, "r²SCAN+rVV10": -57.7, "PBEsol": -54.4, "RPBE": -61.5}, "400 °C": {"r²SCAN": -35.2, "r²SCAN+rVV10": -34.1, "PBEsol": -32.2, "RPBE": -36.1}, "800 °C": {"r²SCAN": -23.8, "r²SCAN+rVV10": -23.0, "PBEsol": -21.9, "RPBE": -24.4}}, "under NH₃ and H₂": {"100 °C": {"r²SCAN": -63.0, "r²SCAN+rVV10": -61.0, "PBEsol": -60.9, "RPBE": -62.5}, "400 °C": {"r²SCAN": -34.4, "r²SCAN+rVV10": -33.3, "PBEsol": -33.3, "RPBE": -34.2}, "800 °C": {"r²SCAN": -21.0, "r²SCAN+rVV10": -20.3, "PBEsol": -20.3, "RPBE": -20.9}}}, "r²SCAN's lowest form": {"form": "The guest is on a site of O, 0.12 Å from its centre. An atom of O (1.3 Å from the guest) lies off the sites, or shares one.", "guest's nearest atoms' distances, Å": {"O": [1.31]}, "guest's Bader charge, e": -0.27, "guest's Bader volume, Å³": 7.9, "quanta of the guest's vibrations, meV": [61, 89, 122], "relaxation volume, Å³": 5.7, "strain energy of the fixed cell, eV": 0.02, "atoms around the guest (x y z from it, Å)": "O -0.39 1.25 0.00; Ir -0.75 -0.87 1.60; Ir -0.75 -0.87 -1.60; Ir 1.53 1.55 0.00; O -1.60 -1.75 0.00; O -2.17 0.53 1.59; O -2.17 0.53 -1.59; O 0.65 -2.23 1.59; O 0.65 -2.23 -1.59; O 2.35 0.61 1.59; O 2.35 0.61 -1.59; O 0.78 2.50 1.64; O 0.78 2.50 -1.64; O 0.10 0.06 3.17; O 0.10 0.06 -3.17; O 2.87 -1.66 0.00; Ir -3.02 1.45 0.00; Ir 1.51 -3.08 0.00; O -1.77 3.01 0.00"}}, "at the Ir vacancy": {"lone vacancy's formation energy, eV": {"r²SCAN": 3.89, "r²SCAN+rVV10": 3.99, "PBEsol": 3.05, "RPBE": 2.29}, "solution energy, with the making of the vacancy, eV": {"from N₂ gas": {"static": {"r²SCAN": 5.17, "r²SCAN+rVV10": 5.13, "PBEsol": 4.04, "RPBE": 3.89}, "with zero-point energies": {"r²SCAN": 5.24, "r²SCAN+rVV10": 5.21, "PBEsol": 4.12, "RPBE": 3.97}}, "from NH₃, leaving H₂": {"static": {"r²SCAN": 6.16, "r²SCAN+rVV10": 6.13, "PBEsol": 5.27, "RPBE": 4.71}, "with zero-point energies": {"r²SCAN": 5.79, "r²SCAN+rVV10": 5.77, "PBEsol": 4.92, "RPBE": 4.36}}}, "binding energy, eV": {"static": {"r²SCAN": 2.78, "r²SCAN+rVV10": 2.76, "PBEsol": 2.66, "RPBE": 2.58}, "with zero-point energies": {"r²SCAN": 2.76, "r²SCAN+rVV10": 2.74, "PBEsol": 2.64, "RPBE": 2.56}}, "agreement": "r²SCAN, r²SCAN+rVV10, PBEsol and RPBE put the static binding energy from 2.58 to 2.78 eV, a spread of 7% of r²SCAN's value.", "log₁₀ of the vacancies per host atom that would trap half of the guests": {"100 °C": {"r²SCAN": -37.4, "r²SCAN+rVV10": -37.2, "PBEsol": -35.8, "RPBE": -34.7}, "400 °C": {"r²SCAN": -20.8, "r²SCAN+rVV10": -20.7, "PBEsol": -19.9, "RPBE": -19.3}, "800 °C": {"r²SCAN": -13.1, "r²SCAN+rVV10": -13.0, "PBEsol": -12.5, "RPBE": -12.1}}, "in r²SCAN": {"form": "The guest is on a site of O, 0.07 Å from its centre. Site with no atom of its own within 0.7 Å: Ir (2.0 Å from the guest). An atom of O (1.2 Å from the guest) lies off the sites, or shares one.", "guest's nearest atoms' distances, Å": {"O": [1.2]}, "guest's Bader charge, e": 0.05, "guest's Bader volume, Å³": 7.8, "quanta of the guest's vibrations, meV": [65, 89, 156], "relaxation volume, Å³": 1.3, "strain energy of the fixed cell, eV": 0.0, "atoms around the guest (x y z from it, Å)": "O -0.85 -0.85 0.00; Ir 0.82 0.82 1.58; Ir 0.82 0.82 -1.58; O 1.69 1.69 0.00; O -0.58 2.22 1.59; O 2.22 -0.58 1.59; O -0.58 2.22 -1.59; O 2.22 -0.58 -1.59; O -2.40 -0.58 1.72; O -0.58 -2.40 1.72; O -2.40 -0.58 -1.72; O -0.58 -2.40 -1.72; O -0.05 -0.05 3.17; O -0.05 -0.05 -3.17; O -2.81 1.65 0.00; O 1.65 -2.81 0.00; Ir -1.45 3.07 0.00; Ir 3.07 -1.45 0.00"}}, "at the O vacancy": {"lone vacancy's formation energy, eV": {"r²SCAN": 3.6, "r²SCAN+rVV10": 3.71, "PBEsol": 3.5, "RPBE": 2.9}, "solution energy, with the making of the vacancy, eV": {"from N₂ gas": {"static": {"r²SCAN": 1.94, "r²SCAN+rVV10": 1.93, "PBEsol": 1.72, "RPBE": 1.78}, "with zero-point energies": {"r²SCAN": 1.99, "r²SCAN+rVV10": 1.98, "PBEsol": 1.77, "RPBE": 1.83}}, "from NH₃, leaving H₂": {"static": {"r²SCAN": 2.94, "r²SCAN+rVV10": 2.92, "PBEsol": 2.94, "RPBE": 2.6}, "with zero-point energies": {"r²SCAN": 2.54, "r²SCAN+rVV10": 2.53, "PBEsol": 2.56, "RPBE": 2.22}}}, "binding energy, eV": {"static": {"r²SCAN": 5.71, "r²SCAN+rVV10": 5.68, "PBEsol": 5.44, "RPBE": 5.3}, "with zero-point energies": {"r²SCAN": 5.72, "r²SCAN+rVV10": 5.69, "PBEsol": 5.45, "RPBE": 5.31}}, "agreement": "r²SCAN, r²SCAN+rVV10, PBEsol and RPBE put the static binding energy from 5.30 to 5.71 eV, a spread of 7% of r²SCAN's value.", "log₁₀ of the vacancies per host atom that would trap half of the guests": {"100 °C": {"r²SCAN": -77.1, "r²SCAN+rVV10": -76.7, "PBEsol": -73.5, "RPBE": -71.6}, "400 °C": {"r²SCAN": -42.7, "r²SCAN+rVV10": -42.5, "PBEsol": -40.7, "RPBE": -39.6}, "800 °C": {"r²SCAN": -26.8, "r²SCAN+rVV10": -26.6, "PBEsol": -25.5, "RPBE": -24.8}}, "in r²SCAN": {"form": "The guest is on a site of O, 0.01 Å from its centre.", "guest's nearest atoms' distances, Å": {"Ir": [1.89, 1.95, 1.95], "O": [2.43]}, "guest's Bader charge, e": -0.73, "guest's Bader volume, Å³": 9.7, "quanta of the guest's vibrations, meV": [66, 86, 103], "relaxation volume, Å³": 0.0, "strain energy of the fixed cell, eV": 0.0, "atoms around the guest (x y z from it, Å)": "Ir -1.34 -1.34 0.00; Ir 0.83 0.83 1.55; Ir 0.83 0.83 -1.55; O 1.72 1.72 0.00; O -0.54 2.26 1.59; O 2.26 -0.54 1.59; O -0.54 2.26 -1.59; O 2.26 -0.54 -1.59; O -2.25 -0.53 1.59; O -0.53 -2.25 1.59; O -2.25 -0.53 -1.59; O -0.53 -2.25 -1.59; O -0.01 -0.01 3.17; O -0.01 -0.01 -3.17; O -2.78 1.72 0.00; O 1.72 -2.78 0.00; Ir -1.40 3.12 0.00; Ir 3.12 -1.40 0.00"}}}, "run_times": ["a perfect crystal, relaxed in r²SCAN in VASP, 3 runs (1 to 6 atoms): 86 to 685 s each on 32 vCPUs (AMD EPYC, Intel Xeon).", "a perfect crystal, relaxed in PBEsol in VASP, 2 runs (1 to 6 atoms): 42 to 514 s each on 32 vCPUs (AMD EPYC).", "a perfect crystal, relaxed in RPBE in VASP, 2 runs (1 to 6 atoms): 52 to 470 s each on 32 vCPUs (AMD EPYC).", "a perfect crystal, relaxed in r²SCAN+rVV10 in VASP, 2 runs (1 to 6 atoms): 92 to 683 s each on 32 vCPUs (AMD EPYC).", "a reference gas, relaxed in r²SCAN in VASP, with its vibrations, 4 runs (2 to 4 atoms): 197 to 542 s each on 16 vCPUs (AMD EPYC).", "a reference gas, relaxed in PBEsol in VASP, with its vibrations, 4 runs (2 to 4 atoms): 131 to 297 s each on 16 vCPUs (AMD EPYC).", "a reference gas, relaxed in RPBE in VASP, with its vibrations, 4 runs (2 to 4 atoms): 90 to 297 s each on 16 vCPUs (AMD EPYC).", "a reference gas, relaxed in r²SCAN+rVV10 in VASP, with its vibrations, 4 runs (2 to 4 atoms): 550 to 1,448 s each on 16 vCPUs (AMD EPYC).", "single points in r²SCAN and r²SCAN+rVV10 in VASP, with Bader charges by critic2, and r²SCAN's levels on the fine mesh, 7 runs (143 to 145 atoms): 6,282 to 10,261 s each on 32 vCPUs (AMD EPYC).", "a PBEsol single point in VASP, on the coarse mesh, 7 runs (143 to 145 atoms): 1,073 to 1,710 s each on 16 vCPUs (AMD EPYC).", "a RPBE single point in VASP, on the coarse mesh, 7 runs (143 to 145 atoms): 1,182 to 1,818 s each on 16 vCPUs (AMD EPYC, Intel Xeon).", "a search for forms and paths with the learned potential PET-MAD-S 1.6, which only proposes structures (145 atoms): 12,359 s on 8 vCPUs (Intel Xeon).", "a search for forms and paths with the learned potential PET-OMat-S 1.0, which only proposes structures (145 atoms): 5,689 s on 8 vCPUs (Intel Xeon).", "the choice of the next runs, with any further paths from the learned potential PET-MAD-S 1.6, 6 runs: 3 to 5 s each on 4 vCPUs (AMD EPYC, Intel Xeon).", "a r²SCAN single point in VASP, to screen a proposed structure, 56 runs (144 to 145 atoms): 806 to 4,331 s each on 16 vCPUs (AMD EPYC, Intel Xeon).", "a r²SCAN relaxation in VASP, with the guest's force constants, 4 runs (144 to 145 atoms): 1,949 to 4,201 s each on 32 vCPUs (AMD EPYC, Intel Xeon).", "a r²SCAN search for a saddle in VASP, with the guest's force constants and a descent to its ends, 2 runs (145 atoms): 2,662 to 12,997 s each on 32 vCPUs (AMD EPYC).", "PBEsol single points in VASP, with and without spin, 4 runs (144 to 145 atoms): 1,874 to 2,736 s each on 16 vCPUs (AMD EPYC, Intel Xeon).", "a search for single sites' forms with the learned potential PET-MAD-S 1.6, which only proposes structures, 2 runs (143 atoms): 1,388 to 1,789 s each on 4 vCPUs (AMD EPYC).", "a search for single sites' forms with the learned potential PET-OMat-S 1.0, which only proposes structures, 2 runs (143 atoms): 1,031 to 1,312 s each on 4 vCPUs (AMD EPYC).", "a r²SCAN relaxation in VASP, 2 runs (143 atoms): 1,878 to 2,682 s each on 32 vCPUs (AMD EPYC).", "a search for the guest's forms at a vacancy with the learned potential PET-MAD-S 1.6, which only proposes structures, 4 runs (144 atoms): 295 to 394 s each on 8 vCPUs (AMD EPYC, Intel Xeon).", "a search for the guest's forms at a vacancy with the learned potential PET-OMat-S 1.0, which only proposes structures, 2 runs (144 atoms): 167 to 211 s each on 8 vCPUs (Intel Xeon)."]}